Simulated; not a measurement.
{"film": "amorphous In–Ga–Zn oxide (In:Ga:Zn = 1:1:4)", "defect": "an oxygen vacancy", "series": "Oxygen vacancies in amorphous In–Ga–Zn oxide (In:Ga:Zn = 1:1:4), from site to site", "method": "Plane-wave PAW DFT in our DFT code, at the one k-point (¼, ¼, ¼) and at the film's own fixed lattice. r²SCAN found the structures, with the middle of a smooth cutoff at 330 eV in the searches and then at 540 eV. HSE06, DD-PBE0 and HISS are single points at those structures, at 510 eV. DD-PBE0 has 1/ε∞ = 0.272 of exact exchange, by the film's calculated ε∞, and HISS is a double range-separated hybrid. An even number of electrons was relaxed without spin, and then tested for a lower magnetic state in r²SCAN, but in the hybrids only at saddles with a narrow gap. \"HSE06, relaxed\" is no single point, but has each structure converged again in HSE06. At each charge DFT relaxed starting structures about the site, and for a full shell that stayed there a learned potential proposed more. The lowest form at the site was taken, which needn't be the lowest in the cell. Where hops were searched, it then settled, step by step, into any lower minimum that it reaches with its electrons kept, either over less than 0.2 eV or, if that minimum is no hop away, by a way no higher than its lowest hop. Values are for the settled form unless they say otherwise. A vacancy lies at that O site of the perfect film which is left over when all O are matched to those by the least movement, so it can move while trapped electrons stay on some of the same metals. An ionised one often settles at another site, and its main level then includes that move. Annealing, which wasn't done, would let an ionised one find lower sites and the glass close up further about it, and so raise its levels. A hop moves an O or H by over 1.5 Å to another site, or changes what an H is bonded to. It keeps any trapped electrons at every minimum and saddle on its way, and in r²SCAN has a barrier back of at least 0.15 eV. Its barrier is r²SCAN's highest saddle over the start, with no zero-point energy or correction for images. Where it has several, those within 0.1 eV of that one were tested too, and some lower ones, as where its prefactor is large. Its rate adds the waiting time over any of them that lengthens the wait by a quarter or more in some method. An untested one may still be the slowest. A rate is along that one way, and counts no time in any minimum but the start. A hop's end may fall further. A single hop may be undone, so these aren't the activation energies of diffusion. Climbing-image nudged elastic bands (NEBs) ran towards the likeliest neighbouring minima. A saddle was sought at each hump, and any that converged was relaxed down both sides, until saddles, or NEBs with no hump, joined the two ends, or a few rounds had run. The lowest hops found are given, with each sort of end in turn. Rates are from harmonic transition-state theory with quantum modes and no thermal expansion, times Skodje and Truhlar's tunnelling factor for a parabolic barrier. A prefactor is one saddle's rate divided by exp(−barrier/kT), so it includes the zero-point energy, which the barrier leaves out. Every method's rate has r²SCAN's prefactor, in which any other mode within 15 cm⁻¹ of zero counts as 15. The modes are the whole cell's, at the lower cutoff. Structures and charges are r²SCAN's. In, Ga and Zn count as bonded to O within 2.65, 2.35 and 2.5 Å, and to H within 2.45, 2.2 and 2.25. A bond to O is broken or made if it passes that by 0.15 Å on both sides. Coordinates are in Å from the O, the vacant site, the H or the middle of two H.", "film's_making": "The film is modelled by 6 cubic, periodic and stoichiometric cells of 156 atoms, with no surface and no hydrogen of their own. A learned potential cooled each from a melt, at 10 K/ps from 1,900 to 700 K, at no pressure. 2 more of this film's cells were dropped for beginning to crystallise. r²SCAN relaxed the cells to zero pressure, though a cube keeps a shear stress of about 1 GPa, and aged them: it put a vacancy (neutral, and +2) or a proton at each O, or a hydride beside each metal atom, relaxed, undid that and relaxed again, and kept any form that was over 0.04 eV lower with no O–O or metal–metal bond. A wider search can still find lower ones. A sputtered or ALD film isn't made so, and its structure may differ.", "known_errors": "At 34 sites r²SCAN's search was repeated with twice the effort and another seed. Of their 50 lowest barriers, 37 stayed within 0.05 eV. The rest moved by a median of 24%, and three several-fold, mostly as the defect began in another form. At the full cutoff and with opposite finite differences, 12 hops' r²SCAN prefactors moved by 0.08 of a decade (root mean square; 20%), but the harmonic approximation itself wasn't tested. Converged again in cells eight times as large, in r²SCAN at the lower cutoff, 61 barriers moved by 0.10 eV (root mean square; 12% of their mean), and most where the defect rearranges the film widely. Nine more had saddles whose filled level lay over r²SCAN's conduction edge or within 0.3 eV of it, and at least four of those ionised. Even with their electrons kept at the defect, the nine fell by 25% on average (17% in HSE06 at those structures), and two by over 75%. At the same structures, 31 r²SCAN barriers differed in VASP by 0.05 eV (root mean square; 6%). Against the RPA at the same structures, 36 barriers of defects with H were on average 12% lower in r²SCAN, and 7 to 8% in HSE06 and DD-PBE0, while HISS's scattered by 12%. For 24 of bare vacancies, the root mean square difference was 5% in HSE06 and DD-PBE0, 10% in r²SCAN and 14% in HISS. ", "lab_check": "We found no measured barrier or rate that is known to be this defect's, so these values are unchecked. Models of films' anneals and transistors' drift that were built on like calculations have missed their tests against measurements.", "cell": {"atoms": "In12 Ga12 Zn48 O84", "side_Å": 12.52, "film's_density_g/cm³": 5.7}, "site": "cell 4, site 130 (InGaZn), an O that was chosen at random, apart from its cell's others, but its defect then led to a lower form of the cell, in which it needn't be a typical one", "charges": [{"charge": "+2", "start": {"vacant_O_site_in_the_perfect_film": {"its_metals_(and_how_many_O_each_has)": "Ga at 1.85 Å (4 O), Zn at 1.89 Å (4 O), In at 2.10 Å (6 O)", "Bader_charge_e": -1.3, "electron's_potential_energy_over_the_mean_at_O_eV": 0.17}}, "search": "10 relaxations at neighbouring places, 17 NEBs and 19 saddles", "hops": [{"hop": "the vacancy moves", "saddles_on_the_way": 2, "at_the_highest": "a rearrangement on the way", "film's_change": {"furthest_move": "O by 2.39 Å", "move_over_0.5_Å": "2 O and 2 Zn", "bonds_broken": "2 In–O and 1 Zn–O", "bonds_made": "2 In–O and 2 Zn–O"}, "saddle": {"its_unstable_mode_moves_most": "O", "moving_O's_metals": "Ga at 1.80 Å (4 O), Zn at 1.89 Å (4 O)", "atoms_within_3.5_Å_of_the_moving_O_xyz": "O 0.00 0.00 0.00; Ga -0.77 -1.60 -0.28; Zn 0.83 1.56 0.69; Zn -1.02 1.58 -1.86; O -0.54 2.74 -0.43; O -2.58 -1.16 -0.19; O -0.40 -2.64 1.26; In -0.29 -1.25 2.77; O 2.39 2.17 -0.26; O -0.35 -2.99 -1.47; O 1.97 -1.04 2.59", "imaginary_wavenumber_cm⁻¹": 166}, "end": {"metals_about_the_emptied_site": "InGaZn"}, "end_over_the_start_eV": {"r²SCAN": -0.56, "HSE06": -0.6, "DD-PBE0": -0.59, "HISS": -0.56, "HSE06, relaxed": -0.6}, "barrier_eV": {"r²SCAN": 0.41, "HSE06": 0.42, "DD-PBE0": 0.43, "HISS": 0.51, "HSE06, relaxed": 0.4}, "barrier's_range_across_methods": {"eV": 0.11, "percent_of_their_mean": 25}, "zero-point_change_eV": -0.05, "other_saddles_that_slow_it": [{"over_r²SCAN's_highest_eV": {"r²SCAN": -0.01, "HSE06": -0.01, "DD-PBE0": 0.0, "HISS": 0.01}, "imaginary_wavenumber_cm⁻¹": 144, "zero-point_change_eV": -0.04, "prefactor_THz": {"100 °C": 34.0, "250 °C": 29.0, "400 °C": 28.0}}], "rates": {"100 °C": {"prefactor_THz": 200.0, "log10_of_the_rate_per_second": {"r²SCAN": 8.0, "HSE06": 7.9, "DD-PBE0": 7.6, "HISS": 6.5, "HSE06, relaxed": 8.1}, "range_in_decades": 1.6}, "250 °C": {"prefactor_THz": 170.0, "log10_of_the_rate_per_second": {"r²SCAN": 9.5, "HSE06": 9.4, "DD-PBE0": 9.2, "HISS": 8.4, "HSE06, relaxed": 9.6}, "range_in_decades": 1.1}, "400 °C": {"prefactor_THz": 160.0, "log10_of_the_rate_per_second": {"r²SCAN": 10.4, "HSE06": 10.3, "DD-PBE0": 10.1, "HISS": 9.5, "HSE06, relaxed": 10.4}, "range_in_decades": 0.9}}, "notes": ["Its rates count the other saddle given too, while the barrier and the prefactor beside them are those of r²SCAN's highest alone. A height over it is from single points at both saddles, as the search left them, with spin tested only at a narrow gap. Relaxed HSE06 takes HSE06's."]}, {"hop": "the vacancy moves", "saddles_on_the_way": 2, "at_the_highest": "a rearrangement on the way", "film's_change": {"furthest_move": "O by 1.66 Å", "move_over_0.5_Å": "4 O and 1 Zn", "bonds_broken": "1 In–O and 1 Zn–O", "bonds_made": "3 In–O and 2 Zn–O"}, "saddle": {"its_unstable_mode_moves_most": "O", "moving_O's_metals": "Zn at 1.89 Å (4 O), Zn at 1.91 Å (4 O), Zn at 1.91 Å (4 O)", "atoms_within_3.5_Å_of_the_moving_O_xyz": "O 0.00 0.00 0.00; Zn -1.26 1.20 0.75; Zn -0.10 -0.40 -1.87; Zn 0.88 -1.08 1.31; Zn 2.06 1.85 0.87; O -0.66 -1.85 2.30; O 2.33 -0.02 1.93; O 1.51 0.41 -2.63; O 1.16 -2.87 0.33; O -1.84 2.57 -0.47; O -2.84 0.28 1.45; In -1.14 -3.05 0.54; O -1.43 0.93 -2.84", "imaginary_wavenumber_cm⁻¹": 95}, "end": {"metals_about_the_emptied_site": "Zn4"}, "end_over_the_start_eV": {"r²SCAN": 0.08, "HSE06": 0.13, "DD-PBE0": 0.17, "HISS": 0.32, "HSE06, relaxed": 0.13}, "barrier_eV": {"r²SCAN": 0.41, "HSE06": 0.41, "DD-PBE0": 0.44, "HISS": 0.54, "HSE06, relaxed": 0.4}, "barrier's_range_across_methods": {"eV": 0.14, "percent_of_their_mean": 31}, "zero-point_change_eV": -0.05, "other_saddles_that_slow_it": [{"over_r²SCAN's_highest_eV": {"r²SCAN": -0.01, "HSE06": -0.01, "DD-PBE0": -0.01, "HISS": -0.02}, "imaginary_wavenumber_cm⁻¹": 144, "zero-point_change_eV": -0.04, "prefactor_THz": {"100 °C": 34.0, "250 °C": 29.0, "400 °C": 28.0}}], "rates": {"100 °C": {"prefactor_THz": 45.0, "log10_of_the_rate_per_second": {"r²SCAN": 7.8, "HSE06": 7.7, "DD-PBE0": 7.4, "HISS": 6.2, "HSE06, relaxed": 7.9}, "range_in_decades": 1.8}, "250 °C": {"prefactor_THz": 38.0, "log10_of_the_rate_per_second": {"r²SCAN": 9.3, "HSE06": 9.3, "DD-PBE0": 9.0, "HISS": 8.1, "HSE06, relaxed": 9.4}, "range_in_decades": 1.2}, "400 °C": {"prefactor_THz": 36.0, "log10_of_the_rate_per_second": {"r²SCAN": 10.1, "HSE06": 10.1, "DD-PBE0": 9.9, "HISS": 9.2, "HSE06, relaxed": 10.2}, "range_in_decades": 1.0}}, "notes": ["Its rates count the other saddle given too, while the barrier and the prefactor beside them are those of r²SCAN's highest alone. A height over it is from single points at both saddles, as the search left them, with spin tested only at a narrow gap. Relaxed HSE06 takes HSE06's."]}, {"hop": "the vacancy moves", "saddles_on_the_way": 4, "at_the_highest": "a rearrangement on the way", "film's_change": {"furthest_move": "O by 2.23 Å", "move_over_0.5_Å": "7 O, 2 Ga and 5 Zn", "bonds_broken": "1 In–O, 2 Ga–O and 7 Zn–O", "bonds_made": "2 In–O, 3 Ga–O and 4 Zn–O"}, "saddle": {"its_unstable_mode_moves_most": "O", "moving_O's_metals": "Ga at 1.82 Å (4 O), Zn at 1.84 Å (3 O)", "atoms_within_3.5_Å_of_the_moving_O_xyz": "O 0.00 0.00 0.00; Ga 0.53 1.29 1.16; Zn 0.01 0.31 -1.81; Zn 2.27 -1.10 -1.00; O -0.88 2.35 1.54; Ga -1.84 -2.24 0.85; O 1.29 0.62 2.72; O 0.70 -1.24 -2.73; O -1.48 -1.34 2.38; O -1.20 -2.86 -0.70; Zn 0.43 -1.10 2.97; O 1.91 2.51 0.67; Zn -2.44 2.08 0.58; O 1.09 1.59 -2.70; O 3.32 -0.67 0.55", "imaginary_wavenumber_cm⁻¹": 101}, "end": {"metals_about_the_emptied_site": "GaZn3"}, "end_over_the_start_eV": {"r²SCAN": 0.61, "HSE06": 0.67, "DD-PBE0": 0.68, "HISS": 0.67, "HSE06, relaxed": 0.67}, "barrier_eV": {"r²SCAN": 1.39, "HSE06": 1.45, "DD-PBE0": 1.47, "HISS": 1.53, "HSE06, relaxed": 1.45}, "barrier's_range_across_methods": {"eV": 0.13, "percent_of_their_mean": 9}, "zero-point_change_eV": -0.02, "rates": {"100 °C": {"prefactor_THz": 54.0, "log10_of_the_rate_per_second": {"r²SCAN": -5.1, "HSE06": -5.9, "DD-PBE0": -6.1, "HISS": -6.9, "HSE06, relaxed": -5.8}, "range_in_decades": 1.8}, "250 °C": {"prefactor_THz": 56.0, "log10_of_the_rate_per_second": {"r²SCAN": 0.3, "HSE06": -0.2, "DD-PBE0": -0.4, "HISS": -1.0, "HSE06, relaxed": -0.2}, "range_in_decades": 1.3}, "400 °C": {"prefactor_THz": 56.0, "log10_of_the_rate_per_second": {"r²SCAN": 3.3, "HSE06": 2.9, "DD-PBE0": 2.7, "HISS": 2.3, "HSE06, relaxed": 2.9}, "range_in_decades": 1.0}}}]}, {"charge": "0", "start": {"vacant_O_site_in_the_perfect_film": {"its_metals_(and_how_many_O_each_has)": "Ga at 1.85 Å (4 O), Zn at 1.89 Å (4 O), In at 2.10 Å (6 O)", "Bader_charge_e": -1.3, "electron's_potential_energy_over_the_mean_at_O_eV": 0.17}, "trapped_electrons": {"of_the_highest_filled_level": "In with 3 O has 24% (and gains 0.87 e), Zn with 3 O has 14% (and gains 0.27 e)", "closest_of_those_metals": "In–Zn at 2.70 Å, against 3.73 in the perfect film"}}, "search": "11 relaxations at neighbouring places, 17 NEBs and 23 saddles", "ionising": "It can give electrons to the conduction band. In r²SCAN the lowest such way found has its top 1.30 eV over the start. That is only an upper bound, and has no rate, since the band lies well over its true edge at this k-point. That way is lower than any hop that was found at this charge, so in r²SCAN it would probably ionise first.", "hops": [{"hop": "the vacancy moves", "saddles_on_the_way": 2, "at_the_highest": "a rearrangement on the way", "film's_change": {"furthest_move": "O by 3.49 Å", "move_over_0.5_Å": "1 O, 1 Ga, 2 In and 2 Zn", "bonds_broken": "3 In–O, 1 Ga–O and 2 Zn–O", "bonds_made": "3 In–O, 1 Ga–O and 1 Zn–O"}, "saddle": {"its_unstable_mode_moves_most": "O", "moving_O's_metals": "Zn at 1.86 Å (3 O), In at 2.16 Å (5 O), Zn at 2.44 Å (5 O), In at 2.54 Å (4 O)", "atoms_within_3.5_Å_of_the_moving_O_xyz": "O 0.00 0.00 0.00; Zn -1.64 0.57 0.67; In 1.90 0.97 -0.31; Zn 0.99 -2.02 0.95; In -0.44 1.86 -1.68; O 2.47 -1.12 0.01; O -1.29 0.99 2.55; O 1.35 2.68 1.39; O -0.58 -2.39 2.28; O -3.29 0.80 -0.29", "imaginary_wavenumber_cm⁻¹": 240}, "end": {"trapped_electrons": {"of_the_highest_filled_level": "In with 3 O has 16% (and gains 0.68 e), In with 4 O has 12% (and gains 0.46 e)", "closest_of_those_metals": "In–In at 2.80 Å, against 3.46 in the perfect film"}, "metals_about_the_emptied_site": "In2Zn"}, "end_over_the_start_eV": {"r²SCAN": -0.11, "HSE06": -0.14, "DD-PBE0": -0.16, "HISS": -0.37, "HSE06, relaxed": -0.14}, "barrier_eV": {"r²SCAN": 1.73, "HSE06": 1.97, "DD-PBE0": 2.08, "HISS": 2.36, "HSE06, relaxed": 1.94}, "barrier's_range_across_methods": {"eV": 0.64, "percent_of_their_mean": 32}, "zero-point_change_eV": -0.03, "rates": {"100 °C": {"prefactor_THz": 100.0, "log10_of_the_rate_per_second": {"DD-PBE0": -14.1, "HISS": -17.9}, "range_in_decades": 3.8}, "250 °C": {"prefactor_THz": 100.0, "log10_of_the_rate_per_second": {"DD-PBE0": -6.1, "HISS": -8.8}, "range_in_decades": 2.7}, "400 °C": {"prefactor_THz": 100.0, "log10_of_the_rate_per_second": {"DD-PBE0": -1.6, "HISS": -3.7}, "range_in_decades": 2.1}}, "notes": ["At the saddle, in r²SCAN, HSE06 and relaxed HSE06, the highest filled level lies over the conduction edge or within 0.3 eV of it, so in a larger cell the band may take its electrons."]}]}], "note_on_the_runs": "A run of rough relaxations has up to four, with the time of all and the steps of the longest.", "run_times": ["rough r²SCAN relaxations of a search, in our DFT code, 6 runs (155 atoms): 136 to 425 s each on 8 vCPUs (AMD EPYC).", "rough r²SCAN bands, with their saddles and descents, in our DFT code, 34 runs (155 atoms): 121 to 1,820 s each on 8 vCPUs (AMD EPYC).", "r²SCAN saddle search and single point, in our DFT code, 5 runs (155 atoms): 222 to 364 s each on 8 vCPUs (AMD EPYC).", "single points in HSE06, DD-PBE0, HISS, with the search for lower states, in our DFT code, 8 runs (155 atoms): 36 to 144 s each on one H200.", "HSE06 saddle search and single point, in our DFT code, 4 runs (155 atoms): 22 to 37 s each on one H200.", "r²SCAN relaxation and single point, in our DFT code, 4 runs (155 atoms): 177 to 260 s each on 8 vCPUs (AMD EPYC).", "HSE06 relaxation and single point, in our DFT code, 4 runs (155 atoms): 19 to 26 s each on one H200.", "the whole cell's rough r²SCAN force constants, by finite differences, in our DFT code, 6 runs (155 atoms): 143 to 164 s each on one H200.", "the whole cell's rough r²SCAN force constants, by finite differences, in our DFT code, 2 runs (155 atoms): 189 to 209 s each on one H100.", "single points in r²SCAN, HSE06, DD-PBE0, HISS, with the search for lower states, in our DFT code, 6 runs (155 atoms): 38 to 74 s each on one H100.", "the whole cell's rough r²SCAN force constants, by finite differences, in our DFT code (155 atoms): 2,451 s on 16 vCPUs (AMD EPYC)."]}